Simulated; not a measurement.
{"formula": "Fr2HfSe3", "space_group": "Cmcm", "property": "Bader charges", "method": {"name": "r²SCAN+rVV10, with Bader's analysis of the density", "program": "our DFT code", "known_error": "In our tests on over 100 crystals, our DFT code's and VASP's mean charges of an element differed by 0.01 e in the median, and by about 0.3 e at most, in perchlorates, where our DFT code's match a calculation with all the electrons."}, "notes": ["A Bader charge is not an oxidation state: in a salt it's usually smaller, and in an alloy it also counts how the atoms share the space.", "Our own script averages the atoms' charges, and gives any maximum of the density on a bond between two like atoms of a non-metal or metalloid to those atoms.", "The values leave out spin–orbit coupling.", "The remaining notes are on the crystal's structure and ground state.", "Nearly all the compounds of Fr from which the hull is built are copies of like elements' compounds, so a missing competing phase is likelier than usual.", "The gap in r²SCAN+rVV10 is typically 20 to 30% too narrow, by our tests."], "values": {"mean_charges_e": {"Fr": 0.8, "Hf": 2.02, "Se": -1.21}, "mean_basin_volumes_Å3": {"Fr": 44.4, "Hf": 14.8, "Se": 41.0}}, "structure": {"cell": {"a": 13.254, "b": 9.633, "c": 7.1}, "sites": [["Fr", "8g", 0.1541, 0.1611, 0.25], ["Hf", "4c", 0, 0.5793, 0.25], ["Se", "4c", 0, 0.8357, 0.25], ["Se", "8e", 0.3653, 0, 0]], "relaxed_in": "r²SCAN+rVV10", "starting_structure": "a guess, made by putting other elements into another crystal's structure, with its cell estimated from like compounds, by learned potentials and a fit to DFT's volumes"}, "ground_state": {"method": "r²SCAN+rVV10", "program": "our DFT code", "energy_above_hull_meV_per_atom": 0, "magnetic_order": "none"}, "run_times": {"this_property": ["Our DFT code, r²SCAN+rVV10 single point with Bader charges (12 atoms, 90 k-points): 78 s on 4 vCPUs (Intel Xeon)."]}}